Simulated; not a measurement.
{"material": "Pmn2₁ AgCd₂GaS₄(010) on P6₃mc CdS(10-10)", "family": "junctions of semiconductors and insulators", "design": {"substrate": "CdS", "film": "AgCd2GaS4", "fit": 1}, "method": "One abrupt interface between two stoichiometric slabs in vacuum, at 0 K, with the film strained to the substrate. Indices are on the axes of each space group's standard setting. Each crystal was relaxed beforehand in r²SCAN+rVV10 in VASP. The learned potential PET-MAD ranked its faces and endings, and with D3 chose the arrangement, and but for magnetic metals and some other magnets set the film's thinning and inner displacements and each slab's far face, which DFT holds as they are. r²SCAN+rVV10 in our DFT code (PAW, 480 eV, dipole correction) relaxed up to 6 Å on each side of the interface, and the same atoms of each slab alone, for up to three pairs of endings. The values are those of the pair with the highest work of separation less the cost of its two cuts, which is the potential's less what the bare slabs gain in DFT. Band edges are those of the unstrained bulk crystals in HSE06, plus any spin–orbit shift from r²SCAN in VASP, lined up by the atoms' potentials in each slab's middle, and followed to the interface along any field there.", "check_against_measurements": {"summary": "The valence offsets were compared with published measurements on 103 pairs, whatever face was measured, and the conduction offsets on 40, many of them derived from measured gaps. They were 0.91 and 0.93 eV off (root mean square). Half of the valence offsets were within 0.38 eV, but 19 missed by over 1 eV, and the worst by 3.9 eV. Sorted afterwards, those with a face that is said to be made neutral by a partly filled plane, or with a warning of a field, did no better than predicting no change, and those with a gap of over 6 eV were about 1.2 eV off. The work and the dipole are unchecked. About a fifth of the library was added after this comparison: most of its magnets, ordered alloys and semimetals, every crystal of over 24 atoms, and those with Pr, Nd or a noble gas.", "properties": {"valence offset": {"bar": "missed, with a mean error in a change of 0.92 eV, against a bar of 0.35 and 1.76 for predicting no change", "least_change_taken_as_resolved": "0.95 eV"}, "conduction offset": {"bar": "missed, with a mean error in a change of 0.70 eV, against a bar of 0.35 and 1.42 for predicting no change", "least_change_taken_as_resolved": "0.95 eV"}}}, "warnings": ["Nothing tests how far the two crystals would react in time, or whether this interface could be grown. Other faces, endings or oxygen contents can give very different values."], "substrate": {"formula": "CdS", "space_group": "P6_3mc", "lattice_lengths_A": [4.149, 4.149, 6.761], "face": "(10-10)", "cells_in_the_ending": 1, "outer_planes_before_relaxing": "CdS, CdS at 1.2 Å", "on_the_relaxed_bare_face": "each element's outermost atom lies at a depth of 0.0 Å for S and 0.8 Å for Cd", "hse06_gap_eV": 2.19, "r2scan_rvv10_gap_without_spin_orbit_coupling_eV": 1.59, "spin_orbit_coupling_included": true, "bare_ionisation_energy_eV": 6.74, "bare_electron_affinity_eV": 4.55}, "film": {"formula": "AgCd2GaS4", "space_group": "Pmn2_1", "lattice_lengths_A": [8.135, 6.902, 6.609], "face": "(010)", "cells_in_the_ending": 1, "outer_planes_before_relaxing": "Cd₂S₂, AgGaS₂ at 1.1 Å", "on_the_relaxed_bare_face": "each element's outermost atom lies at a depth of 0.0 Å for S, 0.7 Å for Cd, 1.0 Å for Ga and 1.1 Å for Ag", "note": "The lattice lengths are the unstrained crystal's, and the bare levels the strained film's.", "hse06_gap_eV": 2.23, "r2scan_rvv10_gap_without_spin_orbit_coupling_eV": 1.56, "spin_orbit_coupling_included": true, "bare_ionisation_energy_eV": 6.59, "bare_electron_affinity_eV": 4.36}, "fit": "1 cell of AgCd₂GaS₄(010) on 2 of CdS(10-10), with [001] along [0001], in 56.1 Å² and 112 atoms; the film is strained by +2.3% and +2.0% in the plane and −2.2% along its normal", "values": {"valence_offset_eV": 0.27, "conduction_offset_eV": 0.3, "work_of_separation_J_per_m2": 1.03, "shortest_distance_across_A": 2.53, "interface_dipole_eV": 0.12, "alignment": "staggered (type II), with the lower conduction edge in CdS and the higher valence edge in AgCd₂GaS₄"}, "standard_errors": {}, "definitions": {"valence_offset_eV": "The film's valence edge less the substrate's.", "conduction_offset_eV": "The film's conduction edge less the substrate's.", "work_of_separation_J_per_m2": "The energy to part the interface into two relaxed slabs, with the film still strained.", "shortest_distance_across_A": "The shortest distance between an atom of the substrate and one of the film.", "interface_dipole_eV": "How far joining raises the film's levels against the substrate's, from where a common vacuum level puts them."}, "search": ["the learned potential PET-MAD, with D3's dispersion, relaxed 32 placings, and has a work of separation of 1.01 J/m² for this one", "CdS ends, before relaxing and in one cell of its face, in CdS, CdS at 1.2 Å", "AgCd₂GaS₄ ends, before relaxing and in one cell of its face, in Cd₂S₂, AgGaS₂ at 1.1 Å"], "other_endings": [], "bonding": "shortest distance across 2.53 Å (Cd–S, the film's atom first); contacts within 1.17 times their covalent radii and 0.7 Å of both atoms' shortest: Cd–S 3.6 per nm² at 2.53 Å, S–Cd 3.6 per nm² at 2.55 Å", "structure": {"cell_A": [[0.0, 6.761, 0.0], [-8.298, 0.0, 0.0], [0.0, 0.0, 60.48]], "symbols": "Cd S Cd S Cd S Cd S Cd S Cd S Cd S Cd S Cd S Cd S Cd S Cd S Cd S Cd S Cd S Cd S Cd S Cd S Cd S Cd S Cd S Cd S Cd S Cd S Cd Cd S S S Ga Ag S S Ag Ga S S S Cd Cd Cd Cd S S S Ga Ag S S Ag Ga S S S Cd Cd Cd Cd S S S Ga Ag S S Ag Ga S S S Cd Cd Cd Cd S S S Ga Ag S S Ag Ga S S S Cd Cd", "substrate_atoms": 48, "positions_from_the_learned_potential_A": [[-2.07, 6.3, 7.85], [-2.07, 4.02, 7.1], [-4.15, 3.36, 8.34], [-4.15, 0.77, 8.48], [-8.3, 6.71, 10.9], [-8.3, 4.18, 10.8], [-2.07, 3.38, 12.03], [-2.07, 0.84, 12.03], [-2.07, 0.0, 14.42], [-2.07, 4.22, 14.42], [-4.15, 3.38, 15.62], [-4.15, 0.84, 15.62], [-0.0, 0.0, 18.02], [-0.0, 4.22, 18.02], [-2.07, 3.38, 19.21], [-2.07, 0.84, 19.21], [-2.07, 0.0, 21.61], [-2.07, 4.22, 21.61], [-4.15, 3.4, 22.82], [-4.15, 0.86, 22.78], [-0.0, 0.02, 25.19], [-8.3, 4.23, 25.16], [-2.04, 3.39, 26.38], [-2.09, 0.84, 26.35], [-6.22, 6.3, 7.85], [-6.22, 4.02, 7.1], [-8.3, 3.36, 8.34], [-8.3, 0.77, 8.48], [-4.15, 6.71, 10.9], [-4.15, 4.18, 10.8], [-6.22, 3.38, 12.03], [-6.22, 0.84, 12.03], [-6.22, 0.0, 14.42], [-6.22, 4.22, 14.42], [-8.3, 3.38, 15.62], [-8.3, 0.84, 15.62], [-4.15, 0.0, 18.02], [-4.15, 4.22, 18.02], [-6.22, 3.38, 19.21], [-6.22, 0.84, 19.21], [-6.22, 0.0, 21.61], [-6.22, 4.22, 21.61], [-0.0, 3.38, 22.78], [-0.0, 0.84, 22.79], [-4.15, 6.76, 25.16], [-4.15, 4.21, 25.23], [-6.25, 3.39, 26.38], [-6.21, 0.84, 26.35], [-6.16, 3.03, 52.69], [-2.13, 3.03, 52.68], [-6.06, 0.72, 53.38], [-2.22, 0.71, 53.37], [-4.14, 4.5, 52.47], [-4.14, 0.08, 52.38], [-8.28, 0.09, 52.26], [-8.29, 4.23, 52.07], [-4.15, 0.82, 50.17], [-4.14, 3.39, 50.13], [-8.29, 3.47, 49.91], [-8.3, 1.17, 49.86], [-6.36, 4.24, 48.98], [-1.92, 4.25, 48.98], [-6.22, 0.05, 48.94], [-2.07, 0.05, 48.94], [-6.22, 3.43, 46.56], [-2.08, 3.43, 46.57], [-6.07, 0.87, 46.53], [-2.21, 0.86, 46.53], [-4.15, 4.54, 45.61], [-4.14, 0.08, 45.57], [-8.28, 0.04, 45.47], [-0.01, 4.24, 45.34], [-4.16, 0.85, 43.42], [-4.14, 3.42, 43.29], [-8.29, 3.46, 43.19], [-8.3, 1.16, 43.15], [-6.36, 4.24, 42.23], [-1.92, 4.25, 42.23], [-6.22, 0.05, 42.19], [-2.07, 0.05, 42.2], [-6.22, 3.43, 39.81], [-2.08, 3.43, 39.82], [-6.07, 0.87, 39.78], [-2.21, 0.86, 39.78], [-4.15, 4.54, 38.86], [-4.14, 0.08, 38.82], [-8.28, 0.04, 38.72], [-0.01, 4.24, 38.59], [-4.16, 0.85, 36.67], [-4.14, 3.42, 36.54], [-8.29, 3.46, 36.44], [-8.3, 1.16, 36.4], [-6.36, 4.24, 35.48], [-1.92, 4.25, 35.48], [-6.22, 0.05, 35.44], [-2.07, 0.05, 35.45], [-6.21, 3.43, 33.07], [-2.08, 3.43, 33.08], [-6.07, 0.88, 33.04], [-2.24, 0.88, 33.05], [-4.15, 4.56, 32.15], [-4.15, 0.09, 32.07], [-0.01, 0.02, 32.06], [-8.3, 4.24, 31.88], [-4.15, 0.83, 29.91], [-4.15, 3.38, 29.85], [-0.0, 3.47, 29.73], [-0.0, 1.18, 29.75], [-6.36, 4.24, 28.78], [-1.94, 4.25, 28.78], [-6.27, 0.04, 28.75], [-2.03, 0.04, 28.75]], "relaxed_positions_A": [[-2.07, 6.3, 7.85], [-2.07, 4.02, 7.1], [-4.15, 3.36, 8.34], [-4.15, 0.77, 8.48], [-8.3, 6.71, 10.9], [-8.3, 4.18, 10.8], [-2.07, 3.38, 12.03], [-2.07, 0.84, 12.03], [-2.07, 0.0, 14.42], [-2.07, 4.22, 14.42], [-4.15, 3.38, 15.62], [-4.15, 0.84, 15.62], [0.0, 0.0, 18.02], [0.0, 4.22, 18.02], [-2.07, 3.38, 19.21], [-2.07, 0.84, 19.21], [-2.07, 0.0, 21.61], [-2.07, 4.22, 21.61], [-4.15, 3.4, 22.82], [-4.15, 0.86, 22.78], [-0.0, 0.02, 25.19], [-8.3, 4.23, 25.16], [-2.04, 3.39, 26.38], [-2.09, 0.84, 26.35], [-6.22, 6.3, 7.85], [-6.22, 4.02, 7.1], [-8.3, 3.36, 8.34], [-8.3, 0.77, 8.48], [-4.15, 6.71, 10.9], [-4.15, 4.18, 10.8], [-6.22, 3.38, 12.03], [-6.22, 0.84, 12.03], [-6.22, 0.0, 14.42], [-6.22, 4.22, 14.42], [-8.3, 3.38, 15.62], [-8.3, 0.84, 15.62], [-4.15, 0.0, 18.02], [-4.15, 4.22, 18.02], [-6.22, 3.38, 19.21], [-6.22, 0.84, 19.21], [-6.22, 0.0, 21.61], [-6.22, 4.22, 21.61], [-0.0, 3.38, 22.78], [-0.0, 0.84, 22.79], [-4.15, 6.76, 25.16], [-4.15, 4.21, 25.23], [-6.25, 3.39, 26.38], [-6.21, 0.84, 26.35], [-6.16, 3.03, 52.69], [-2.13, 3.03, 52.68], [-6.06, 0.72, 53.38], [-2.22, 0.71, 53.37], [-4.14, 4.5, 52.47], [-4.14, 0.08, 52.38], [-8.28, 0.09, 52.26], [-8.29, 4.23, 52.07], [-4.15, 0.82, 50.17], [-4.14, 3.39, 50.13], [-8.29, 3.47, 49.91], [-8.3, 1.17, 49.86], [-6.36, 4.24, 48.98], [-1.92, 4.25, 48.98], [-6.22, 0.05, 48.94], [-2.07, 0.05, 48.94], [-6.22, 3.43, 46.56], [-2.08, 3.43, 46.57], [-6.07, 0.87, 46.53], [-2.21, 0.86, 46.53], [-4.15, 4.54, 45.61], [-4.14, 0.08, 45.57], [-8.28, 0.04, 45.47], [-0.01, 4.24, 45.34], [-4.16, 0.85, 43.42], [-4.14, 3.42, 43.29], [-8.29, 3.46, 43.19], [-8.3, 1.16, 43.15], [-6.36, 4.24, 42.23], [-1.92, 4.25, 42.23], [-6.22, 0.05, 42.19], [-2.07, 0.05, 42.2], [-6.22, 3.43, 39.81], [-2.08, 3.43, 39.82], [-6.07, 0.87, 39.78], [-2.21, 0.86, 39.78], [-4.15, 4.54, 38.86], [-4.14, 0.08, 38.82], [-8.28, 0.04, 38.72], [-0.01, 4.24, 38.59], [-4.16, 0.85, 36.67], [-4.14, 3.42, 36.54], [-8.29, 3.46, 36.44], [-8.3, 1.16, 36.4], [-6.36, 4.24, 35.48], [-1.92, 4.25, 35.48], [-6.22, 0.05, 35.44], [-2.07, 0.05, 35.45], [-6.21, 3.43, 33.07], [-2.08, 3.43, 33.08], [-6.07, 0.88, 33.04], [-2.24, 0.88, 33.05], [-4.15, 4.56, 32.15], [-4.15, 0.09, 32.07], [-0.01, 0.02, 32.06], [-8.3, 4.24, 31.88], [-4.15, 0.83, 29.91], [-4.15, 3.38, 29.85], [-0.0, 3.47, 29.73], [-0.0, 1.18, 29.75], [-6.36, 4.24, 28.78], [-1.94, 4.25, 28.78], [-6.27, 0.04, 28.75], [-2.03, 0.04, 28.75]], "largest_force_eV_per_A": 0.048}, "run_times": ["structure search with the learned potential PET-MAD and D3 (112 atoms): 164 s on 16 vCPUs (AMD EPYC).", "r²SCAN+rVV10 potentials and edges of a bulk crystal in our DFT code, 2 runs (4 to 16 atoms): 5 to 10 s each on 16 vCPUs (AMD EPYC, Intel Xeon).", "HSE06 band edges of a bulk crystal in our DFT code, 2 runs (4 to 16 atoms): 14 to 23 s each on 16 vCPUs (AMD EPYC, Intel Xeon).", "r²SCAN+rVV10 relaxation of a slab in our DFT code, 3 runs (48 to 112 atoms): 25 to 150 s each on 16 vCPUs (AMD EPYC).", "r²SCAN+rVV10 single point of a slab in our DFT code, 3 runs (48 to 112 atoms): 46 to 230 s each on 16 vCPUs (AMD EPYC)."]}